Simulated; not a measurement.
{"formula": "Li3Pd3Zn2", "space_group": "R3m", "property": "Bader charges", "method": {"name": "r²SCAN, with Bader's analysis of the density", "program": "our DFT code", "known_error": "In our tests on over 100 crystals, our DFT code's and VASP's mean charges of an element differed by 0.01 e in the median, and by about 0.3 e at most, in perchlorates, where our DFT code's match a calculation with all the electrons."}, "notes": ["Sites are numbered by element in the order of the structure's list, and are given only where an element's atoms differ by 0.05 e or more.", "A Bader charge is not an oxidation state: in a salt it's usually smaller, and in an alloy it also counts how the atoms share the space.", "Our own script averages the atoms' charges, and gives any maximum of the density on a bond between two like atoms of a non-metal or metalloid to those atoms.", "Electrons between the atoms, as in an electride, count as an atom's unless the density has a maximum there."], "structure": {"cell": {"a": 4.252, "c": 20.814}, "sites": [["Li", "3a", 0, 0, 0], ["Li", "3a", 0, 0, 0.1264], ["Li", "3a", 0, 0, 0.503], ["Pd", "3a", 0, 0, 0.377], ["Pd", "3a", 0, 0, 0.6268], ["Pd", "3a", 0, 0, 0.876], ["Zn", "3a", 0, 0, 0.252], ["Zn", "3a", 0, 0, 0.7507]], "relaxed_in": "r²SCAN", "starting_structure": "a guess, made by putting other elements into another crystal's structure, and relaxing or resizing it with learned potentials"}, "values": {"mean_charges_e": {"Li": 0.85, "Pd": -0.89, "Zn": 0.06}, "charges_of_unlike_sites_e": {"Pd1": -1.01, "Pd2": -0.64, "Pd3": -1.01, "Zn1": 0.21, "Zn2": -0.09}, "mean_basin_volumes_Å3": {"Li": 3.3, "Pd": 22.6, "Zn": 15.5}}, "ground_state": {"method": "r²SCAN", "program": "our DFT code", "energy_above_hull_meV_per_atom": 7, "magnetic_order": "none"}, "run_times": {"this_property": ["Our DFT code, r²SCAN single point with Bader charges (8 atoms, 864 k-points): 15 s on 4 vCPUs (AMD EPYC)."]}}